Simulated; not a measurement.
{"formula": "CaPt4P6", "space_group": "C2/c", "property": "effective masses", "method": {"name": "r²SCAN without spin–orbit coupling or phonons, as the bare bands' conductivity masses, averaged over each edge's carriers at 300 K", "program": "The DFT code and BoltzTraP2 26.3.1"}, "notes": ["A carrier's mass is the harmonic mean over directions.", "The distance to the next band is the least at one k-point, among the states within 0.1 eV of the edge.", "Spin–orbit coupling on its heavy atoms can change the masses markedly.", "Coordinates of k are in the reciprocal axes of the conventional cell."], "caution": "Some of these results are doubtful; see the notes after them.", "values": {"electron_mass_mₑ": 0.36, "electron_masses_by_direction_mₑ": {"along [101]": 0.22, "along b": 0.42, "at 18° from [10−1]": 0.63}, "electron_density_of_states_mass_mₑ": 0.62, "effective_density_of_conduction_states_at_300_K_per_cm3": 1.2e+19, "conduction_bottom_at": "near k = (0.5, 0, 0)", "distance_to_the_next_conduction_band_eV": 0.95, "hole_mass_mₑ": 0.42, "hole_masses_by_direction_mₑ": {"at 27° from a": 0.33, "along b": 0.39, "at 8° from [101]": 0.67}, "hole_density_of_states_mass_mₑ": 1.2, "effective_density_of_valence_states_at_300_K_per_cm3": 3.3e+19, "valence_top_at": "near k = (0.4, 0.4, 0)", "distance_to_the_next_valence_band_eV": 0.22}, "structure": {"cell": {"a": 8.194, "b": 7.996, "c": 11.469, "beta": 90.79}, "sites": [["Ca", "4e", 0, 0.0905, 0.25], ["Pt", "4a", 0, 0, 0], ["Pt", "4b", 0, 0.5, 0], ["Pt", "8f", 0.218, 0.2113, 0.7502], ["P", "8f", 0.1103, 0.4816, 0.6948], ["P", "8f", 0.1374, 0.2465, 0.9483], ["P", "8f", 0.2482, 0.3638, 0.4461]], "relaxed_in": "r²SCAN", "starting_structure": "a guess, made by putting other elements into another crystal's structure, and relaxing or resizing it with learned potentials"}, "ground_state": {"method": "r²SCAN", "program": "dft", "energy_above_hull_meV_per_atom": 0, "magnetic_order": "none"}, "notes_on_the_results": {"notes": ["The gap of these bands, 0.41 eV, is well under HSE06's with spin–orbit coupling, 0.72, so a light band's mass is probably too light.", "The remaining notes are on the crystal's structure and ground state.", "In r²SCAN, a gap as narrow as this crystal's is often half the real one, or less."], "on_the_method": {"known_error": "These bands' gap is far from HSE06's, which our tests don't cover, and a light band's mass can then be off by a factor of two or more."}}, "run_times": {"this_property": ["r²SCAN single point with band energies, 7 runs (22 atoms, 72 k-points): from 8 s (bands at 1 k-point) to 54 s (bands at 244 k-points) on 16 vCPUs (AMD EPYC), summing to 4.2 min.", "BoltzTraP2, band interpolation and Boltzmann transport (22 atoms, 5 bands, 797 irreducible k-points): 24 s on 4 vCPUs (AMD EPYC).", "Together these used 69 vCPU-minutes."]}}